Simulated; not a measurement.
{"subject": "Segregation of P to the Σ9 (111)/(-1-15)[1-10] asymmetric tilt boundary of Cu (fcc)", "series": ["Guests at the Σ9 (111)/(-1-15)[1-10] asymmetric tilt boundary of Cu (fcc), in which the guest changes", "P at the grain boundaries of Cu (fcc), in which the boundary changes", "P at the Σ9 (111)/(-1-15)[1-10] asymmetric tilt boundary of fcc metals, in which the host changes"], "method": "Plane-wave PAW r²SCAN, at a cutoff of 450 eV, with no spin–orbit coupling, zero-point energy or entropy. The periodic cell has 216 sites and one guest for every 1.00 nm² of the boundary, 7.6 Å from its images. Its size is fixed, and its second boundary, whose atoms are held, is 13.3 Å away. The learned potential PET-MAD proposed forms at the boundary from 90 starts. r²SCAN relaxed 8 of those forms, mostly the likeliest to be lowest. The perfect crystal, in a cell of 108 sites, was searched likewise. The starts had the guest both on sites and in holes, and an atom that it replaces goes to the perfect crystal. A guest beside a vacancy wasn't tried, and a large one may lie lower there. Relaxations ran to 0.015 eV/Å, looser than the program's default, on 3 k-points with a Gaussian smearing of 0.25 eV. Each energy is a single point on 24 k-points, at a smearing of 0.15 eV, with a search for lower electronic states, extrapolated to no smearing. In those the program solves a few k-points and interpolates to the rest, which isn't its default, and the search's trials take a coarser mesh. The other cells' meshes are about as dense. The other methods are such single points on r²SCAN's lowest structures, scaled to their own volume of Cu: PBEsol (360 eV, lengths × 0.9964) and RPBE (360 eV, lengths × 1.0269). Neighbours are an element's atoms up to 1.25 times as far as its nearest. A segregation energy is a form's energy less that of the guest's lowest form in the perfect crystal, so a negative one means that the boundary binds it. Whether the guest would dissolve or precipitate isn't tested.", "known_errors": "In our tests on 14 cases in metals, twice the area moved the lowest segregation energy by 0.04 eV on average (6% of the mean size, and at most 0.20 eV), and the change in the work of separation by 0.05 eV on average (5% of the mean size, and at most 0.39 eV). Harder searches on other potentials found a form over 0.05 eV lower, in the bulk or at the boundary, in none of 40 random cases, and on the faces in 1 of 40.", "lab_check": "This sort missed its lab check, of segregation energies in metals. Differences between guests' enthalpies in one metal were off by 0.43 eV, or 139% of their measured size. The median of three of our higher-energy boundaries stood for a polycrystal. Ours is the lowest site's energy at 0 K, while a measurement is made hot, and averages over many sites.", "clean_boundary": {"method": "r²SCAN", "crystal": "fcc", "sigma": 9, "disorientation_deg": 38.94, "energy_J_m2": 0.731, "excess_volume_A": 0.14, "work_of_separation_J_m2": 2.71, "roomiest_hole_radius_A": 1.91, "roomiest_hole_radius_in_the_bulk_A": 1.79, "repeat_in_coincidence_cells": 2, "found_by": "A search of 11,649 trials on interatomic potentials, ranked by the learned PET-MAD, varied the grains' slide, the boundary's number of atoms and its repeat, at the crystal's composition. r²SCAN relaxed the lowest candidates, and this is the lowest of those that ended soundly, or the simplest that ties with it. Another form lies within 3% of its energy. A candidate whose thin grains transformed to their middles fell lower, so this form is metastable in this cell."}, "in_the_perfect_crystal": [{"form": "in place of Cu", "r²SCAN": {"site_without_the_guest": {"neighbours": "12 Cu at a mean 2.53 Å", "Voronoi_volume_A3": 11.4}, "guest_to_neighbours_A": {"Cu": [2.53, 2.53, 2.53, 2.53, 2.53, 2.53, 2.53, 2.53, 2.53, 2.53, 2.53, 2.53]}, "guest_Voronoi_volume_A3": 11.4, "largest_move_of_the_host_A": 0.03, "guest_Bader_charge_e": -0.57}}], "at_the_boundary": [{"form": "in place of Cu, 0.3 Å from the plane", "such_places_per_nm2": 3.01, "r²SCAN": {"site_without_the_guest": {"neighbours": "10 Cu at a mean 2.47 Å", "Voronoi_volume_A3": 11.6}, "guest_to_neighbours_A": {"Cu": [2.38, 2.38, 2.38, 2.38, 2.4, 2.41, 2.51, 2.52, 2.55, 2.55]}, "guest_Voronoi_volume_A3": 11.3, "largest_move_of_the_host_A": 0.11, "guest_Bader_charge_e": -0.56, "segregation_energy_eV": -0.5}}, {"form": "in place of Cu, 0.4 Å from the plane (the tightest site)", "such_places_per_nm2": 3.01, "r²SCAN": {"site_without_the_guest": {"neighbours": "11 Cu at a mean 2.47 Å", "Voronoi_volume_A3": 11.0}, "guest_to_neighbours_A": {"Cu": [2.38, 2.38, 2.4, 2.4, 2.4, 2.44, 2.44, 2.5, 2.51, 2.55, 2.56]}, "guest_Voronoi_volume_A3": 10.7, "largest_move_of_the_host_A": 0.1, "guest_Bader_charge_e": -0.59, "segregation_energy_eV": -0.43}}, {"form": "in place of Cu, 1.6 Å from the plane", "such_places_per_nm2": 3.01, "r²SCAN": {"site_without_the_guest": {"neighbours": "11 Cu at a mean 2.48 Å", "Voronoi_volume_A3": 11.2}, "guest_to_neighbours_A": {"Cu": [2.36, 2.36, 2.39, 2.43, 2.43, 2.45, 2.46, 2.52, 2.53, 2.55, 2.55]}, "guest_Voronoi_volume_A3": 10.8, "largest_move_of_the_host_A": 0.2, "guest_Bader_charge_e": -0.59, "segregation_energy_eV": -0.36}}, {"form": "in place of Cu, 2.4 Å from the plane", "such_places_per_nm2": 3.01, "r²SCAN": {"site_without_the_guest": {"neighbours": "11 Cu at a mean 2.48 Å", "Voronoi_volume_A3": 11.2}, "guest_to_neighbours_A": {"Cu": [2.37, 2.37, 2.38, 2.39, 2.39, 2.42, 2.42, 2.45, 2.55, 2.55]}, "guest_Voronoi_volume_A3": 11.0, "largest_move_of_the_host_A": 0.19, "guest_Bader_charge_e": -0.54, "segregation_energy_eV": -0.35}}, {"form": "in place of Cu, 2.2 Å from the plane", "such_places_per_nm2": 3.01, "r²SCAN": {"site_without_the_guest": {"neighbours": "11 Cu at a mean 2.48 Å", "Voronoi_volume_A3": 11.1}, "guest_to_neighbours_A": {"Cu": [2.37, 2.37, 2.37, 2.43, 2.43, 2.44, 2.45, 2.54, 2.55, 2.55, 2.55]}, "guest_Voronoi_volume_A3": 10.9, "largest_move_of_the_host_A": 0.18, "guest_Bader_charge_e": -0.58, "segregation_energy_eV": -0.34}}, {"form": "in place of Cu, 1.5 Å from the plane", "such_places_per_nm2": 3.01, "r²SCAN": {"site_without_the_guest": {"neighbours": "12 Cu at a mean 2.55 Å", "Voronoi_volume_A3": 11.5}, "guest_to_neighbours_A": {"Cu": [2.34, 2.37, 2.37, 2.48, 2.48, 2.51, 2.51, 2.54, 2.55, 2.65, 2.65]}, "guest_Voronoi_volume_A3": 11.3, "largest_move_of_the_host_A": 0.15, "guest_Bader_charge_e": -0.59, "segregation_energy_eV": -0.33}}, {"form": "in place of Cu, 1.1 Å from the plane (the roomiest site)", "such_places_per_nm2": 3.01, "r²SCAN": {"site_without_the_guest": {"neighbours": "13 Cu at a mean 2.64 Å", "Voronoi_volume_A3": 12.6}, "guest_off_that_site_A": 0.32, "guest_to_neighbours_A": {"Cu": [2.45, 2.45, 2.54, 2.54, 2.55, 2.55, 2.56, 2.56, 2.58, 2.72, 2.72]}, "guest_Voronoi_volume_A3": 12.6, "largest_move_of_the_host_A": 0.16, "guest_Bader_charge_e": -0.57, "segregation_energy_eV": -0.04}}], "lowest_form": {"segregation_energy_eV": {"r²SCAN": -0.5, "PBEsol": -0.47, "RPBE": -0.44}, "agreement": "The methods agree on the sign. In r²SCAN, PBEsol and RPBE the boundary binds the guest. They span 0.06 eV, or 12% of the largest."}, "cohesion": {"method": "The cell is parted at the weakest cut that was found for the clean boundary (others may be as weak) by 13 Å of vacuum, with a dipole correction, and relaxed. The change in the work of separation is the guest's energy on the faces less that in its lowest form at the boundary (Rice and Wang's measure), so a positive one strengthens it and a negative one embrittles it. This is ideal brittle parting, with no plasticity, and it matters only as far as the guest gathers there. r²SCAN relaxed 3 of the potential's forms on the faces.", "lab_check": "This sort passed its lab check, of the sign of a guest's effect on cohesion in metals. Most of those measurements are loose, and the size of the change is unchecked.", "with_the_guest_in_its_lowest_form_on_or_just_under_either_face": {"form": "in place of Cu, in the outermost plane of a face", "r²SCAN": {"site_without_the_guest": {"neighbours": "7 Cu at a mean 2.49 Å"}, "guest_to_neighbours_A": {"Cu": [2.39, 2.39, 2.4, 2.4, 2.49, 2.49, 2.49]}, "largest_move_of_the_host_A": 0.1, "guest_Bader_charge_e": -0.6, "change_in_work_function_eV": 0.05, "segregation_energy_eV": -1.28}, "change_in_work_of_separation_eV_per_guest": {"r²SCAN": -0.77, "PBEsol": -0.66, "RPBE": -0.58}, "at_this_coverage": {"r²SCAN": {"J_m2": -0.12, "percent_of_the_clean_work": -4.6}}, "agreement": "The methods agree on the sign. In r²SCAN, PBEsol and RPBE it lowers the work of separation of the boundary. They span 0.19 eV, or 25% of the largest."}, "with_the_guest_left_where_that_cut_finds_it": "the same form"}, "structure": {"about": "The lowest form at the boundary, relaxed in r²SCAN, in Å, from the guest outwards. The boundary is normal to z.", "cell": [[7.585, 0.0, 0.0], [0.0, 13.138, 0.0], [0.0, 6.147, 25.054]], "atoms": "P 0.00 0.00 0.00; Cu -1.25 -0.52 -1.96; Cu 1.25 0.86 1.83; Cu 1.25 -0.52 -1.96; Cu -1.25 0.86 1.83; Cu 1.25 -1.94 0.68; Cu -1.26 -1.94 0.68; Cu 0.00 2.48 0.35; Cu 0.00 1.66 -1.89; Cu -2.55 0.04 -0.01; Cu 2.55 0.04 -0.01; Cu 0.00 -0.96 3.00; Cu 0.00 -2.68 -1.83; Cu 2.55 1.70 -1.91; Cu -2.55 1.70 -1.91; Cu 2.54 2.54 0.35; Cu -2.55 2.54 0.35; Cu 2.53 -0.94 2.93; Cu -2.54 -0.94 2.93; Cu 0.00 0.20 -3.98; Cu -2.53 -2.63 -1.77; Cu 2.53 -2.63 -1.77; Cu -0.01 -4.10 0.15; Cu 0.00 -3.32 2.46; Cu 0.00 1.57 3.85; Cu 1.26 3.28 2.40; Cu -1.27 3.27 2.40; Cu -3.79 -0.51 -1.99; Cu 3.79 0.90 1.86; Cu 1.26 3.87 -1.46; Cu -1.27 3.87 -1.46; Cu 3.79 -1.98 0.70; Cu 1.26 -2.00 -3.94; Cu -1.27 -2.00 -3.94; Cu 2.52 0.21 -3.97; Cu -2.52 0.21 -3.97; Cu 1.26 2.40 -3.89; Cu -1.26 2.40 -3.89; Cu 2.51 -4.10 0.15; Cu -2.53 -4.10 0.15; Cu 2.52 -3.32 2.46; Cu -2.52 -3.32 2.46; Cu 2.51 1.58 3.84; Cu -2.52 1.58 3.84; Cu -0.01 4.87 0.82; Cu 1.26 -0.19 5.06; Cu -1.28 -0.19 5.06; Cu 1.26 -2.57 4.51; Cu -1.28 -2.57 4.51; Cu 1.27 -4.85 -1.92; Cu -1.27 -4.85 -1.92; Cu 3.79 3.29 2.41; Cu 2.52 4.91 0.86; Cu -2.54 4.91 0.86; Cu 3.79 3.89 -1.46; Cu -0.01 -4.16 -3.96; Cu 3.79 -2.01 -3.95; Cu -0.01 4.53 -3.77; Cu 3.79 2.40 -3.92; Cu -0.01 3.98 4.49; Cu -0.01 -5.73 2.01; Cu -0.01 -1.27 -6.02; Cu 1.25 0.92 -6.00; Cu -1.27 0.92 -6.00; Cu 2.52 -4.16 -3.95; Cu -2.53 -4.16 -3.95; Cu -0.01 6.02 -1.86; Cu 3.78 -0.19 5.05; Cu 2.52 4.53 -3.77; Cu -2.53 4.53 -3.77; Cu 3.78 -2.56 4.50; Cu 1.25 -6.29 0.04; Cu -1.27 -6.29 0.04; Cu 3.79 -4.84 -1.92; Cu 1.25 2.31 5.90; Cu -1.27 2.31 5.90; Cu 1.25 -4.96 3.97; Cu -1.27 -4.96 3.97; Cu 2.52 3.98 4.49; Cu -2.54 3.98 4.49; Cu 1.25 5.62 3.07; Cu -1.28 5.62 3.07; Cu 2.52 -5.73 2.01; Cu -2.54 -5.73 2.01; Cu 2.52 -1.27 -6.02; Cu -2.54 -1.27 -6.02; Cu -0.01 3.11 -5.93; Cu 2.52 6.02 -1.86; Cu -2.53 6.02 -1.86; Cu -0.01 -1.86 6.57; Cu 1.25 -3.45 -6.03; Cu -1.27 -3.45 -6.03; Cu -0.01 0.55 7.09; Cu 3.78 0.92 -5.99; Cu 2.52 3.11 -5.94; Cu -2.53 3.11 -5.94; Cu 2.52 -1.86 6.57; Cu -2.54 -1.86 6.57; Cu 3.78 -6.28 0.04; Cu -0.01 -4.23 6.02; Cu 3.78 2.31 5.88; Cu 3.78 -4.95 3.97; Cu 3.78 5.62 3.08; Cu 2.51 0.55 7.09; Cu -2.54 0.55 7.09; Cu 1.26 -6.38 -3.91; Cu -1.27 -6.38 -3.91; Cu 2.52 -4.23 6.02; Cu -2.54 -4.23 6.02; Cu 3.78 -3.45 -6.03; Cu 1.25 4.73 6.54; Cu -1.28 4.73 6.54; Cu -0.01 1.64 -8.02; Cu 1.25 -0.54 -8.08; Cu -1.28 -0.54 -8.08; Cu -0.01 6.40 5.14; Cu -0.01 -5.65 -5.97; Cu 3.79 -6.38 -3.90; Cu -0.01 3.10 7.96; Cu -0.01 -2.71 -8.12; Cu 2.52 1.64 -8.01; Cu -2.54 1.64 -8.01; Cu 2.51 6.40 5.14; Cu 2.52 -5.65 -5.96; Cu -2.54 6.40 5.14; Cu -2.54 -5.65 -5.96; Cu 1.24 -1.08 8.60; Cu -1.28 -1.08 8.60; Cu 2.52 3.09 7.96; Cu -2.54 3.10 7.96; Cu 3.78 4.73 6.54; Cu 2.52 -2.71 -8.11; Cu -2.54 -2.71 -8.12; Cu 3.78 -0.54 -8.08; Cu 1.25 -3.47 8.16; Cu -1.28 -3.47 8.16; Cu 1.25 3.84 -8.00; Cu -1.27 3.84 -8.00; Cu 1.25 1.32 9.04; Cu -1.28 1.32 9.04; Cu 3.77 -1.08 8.59; Cu 1.25 -4.92 -8.04; Cu -1.28 -4.92 -8.04; Cu 3.78 -3.47 8.16; Cu 3.78 3.84 -7.99; Cu 3.78 1.32 9.04; Cu 1.25 -7.86 -5.89; Cu -1.28 -7.86 -5.89; Cu -0.02 0.17 -10.12; Cu 3.78 -4.92 -8.04; Cu 1.25 7.12 7.19; Cu -0.02 5.42 8.64; Cu -1.28 7.12 7.19; Cu 1.25 2.36 -10.03; Cu -1.28 2.36 -10.03; Cu 2.51 0.17 -10.12; Cu -2.55 0.17 -10.12; Cu 1.25 -1.96 -10.24; Cu -1.28 -1.96 -10.24; Cu 2.51 5.42 8.64; Cu -2.55 5.42 8.64; Cu 3.78 -7.86 -5.89; Cu -0.02 -2.43 10.37; Cu -0.01 -7.12 -7.98; Cu 3.78 7.12 7.19; Cu -0.02 -4.19 -10.10; Cu 2.51 -2.43 10.37; Cu -2.55 -2.43 10.37; Cu 1.24 3.82 10.20; Cu -1.29 3.82 10.20; Cu 3.77 2.36 -10.03; Cu 1.24 -0.30 10.90; Cu -1.29 -0.30 10.90; Cu 2.52 -7.12 -7.98; Cu -2.54 -7.12 -7.98; Cu 3.77 -1.96 -10.24; Cu -0.02 1.87 11.01; Cu 2.51 -4.19 -10.10; Cu -2.55 -4.19 -10.10; Cu 2.51 1.87 11.01; Cu -2.55 1.87 11.01; Cu 3.77 3.82 10.20; Cu 3.77 -0.30 10.90; Cu 1.25 -6.41 -10.05; Cu -1.28 -6.41 -10.06; Cu -0.02 7.81 9.18; Cu 1.24 0.89 -12.12; Cu -1.29 0.89 -12.12; Cu 2.51 7.81 9.18; Cu -2.55 7.81 9.18; Cu -0.02 3.07 -12.03; Cu 1.24 6.20 10.69; Cu -1.29 6.20 10.69; Cu 3.78 -6.41 -10.05; Cu 2.51 3.07 -12.03; Cu -2.55 3.07 -12.03; Cu 1.24 -3.46 -12.14; Cu -1.29 -3.46 -12.14; Cu 3.77 0.89 -12.12; Cu 3.77 6.20 10.69; Cu 3.77 -3.46 -12.14; Cu -0.02 -8.56 -10.07; Cu -0.02 -5.74 -12.08; Cu -0.02 4.84 12.51; Cu 2.51 -8.56 -10.07; Cu -2.55 -8.56 -10.07; Cu 2.51 -5.74 -12.08; Cu -2.55 -5.74 -12.08; Cu 2.51 4.84 12.51; Cu -2.55 4.84 12.51; Cu 1.24 8.70 11.03; Cu -1.29 8.70 11.03; Cu 3.77 8.70 11.03; Cu 1.24 -7.95 -12.25; Cu -1.29 -7.95 -12.25; Cu 3.77 -7.95 -12.25"}, "run_times": ["relaxations with the learned potential PET-MAD, which propose the guest's sites, 3 runs (108 to 216 atoms): 177 to 602 s each on 16 vCPUs (AMD EPYC).", "r²SCAN relaxation, 4 runs (108 to 109 atoms): 95 to 243 s each on 8 vCPUs (AMD EPYC).", "r²SCAN single point, with a search for lower electronic states, in the DFT code (108 atoms): 354 s on 16 vCPUs (AMD EPYC).", "r²SCAN single point, with a search for lower electronic states, in the DFT code, 3 runs (108 to 216 atoms): 32 to 88 s each on one H200.", "PBEsol stresses of the perfect crystal, for its lattice, in the DFT code (1 atoms): 4 s on 16 vCPUs (AMD EPYC).", "PBEsol single point, with a search for lower electronic states, in the DFT code, 2 runs (108 atoms): 319 to 472 s each on 8 vCPUs (AMD EPYC).", "RPBE stresses of the perfect crystal, for its lattice, in the DFT code (1 atoms): 5 s on 16 vCPUs (AMD EPYC).", "RPBE single point, with a search for lower electronic states, in the DFT code, 2 runs (108 atoms): 466 to 474 s each on 8 vCPUs (AMD EPYC).", "r²SCAN relaxation (216 atoms): 10 s on one H200.", "r²SCAN relaxation, 10 runs (216 to 217 atoms): 212 to 723 s each on 16 vCPUs (Intel Xeon, Intel Xeon 6975P-C).", "r²SCAN relaxation, 5 runs (216 to 217 atoms): 13 to 19 s each on one H100.", "r²SCAN single point, with a search for lower electronic states, in the DFT code, 9 runs (216 to 217 atoms): 74 to 100 s each on one H100.", "PBEsol single point, with a search for lower electronic states, in the DFT code, 2 runs (216 atoms): 27 to 33 s each on one H100.", "PBEsol single point, with a search for lower electronic states, in the DFT code (216 atoms): 782 s on 16 vCPUs (AMD EPYC).", "RPBE single point, with a search for lower electronic states, in the DFT code, 2 runs (216 atoms): 39 to 44 s each on one H100.", "RPBE single point, with a search for lower electronic states, in the DFT code, 2 runs (216 atoms): 25 to 34 s each on one H200.", "PBEsol single point, with a search for lower electronic states, in the DFT code (216 atoms): 34 s on one H200."]}